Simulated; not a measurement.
{"material": "I4₁/amd ScVO₄(101) on F-43m GaAs(110)", "family": "junctions of semiconductors and insulators", "design": {"substrate": "GaAs", "film": "ScVO4", "fit": 1}, "method": "One abrupt interface between two stoichiometric slabs in vacuum, at 0 K, with the film strained to the substrate. Indices are on the axes of each space group's standard setting. Each crystal was relaxed beforehand in r²SCAN+rVV10 in VASP. The learned potential PET-MAD ranked its faces and endings, and with D3 chose the arrangement, and but for magnetic metals and some other magnets set the film's thinning and inner displacements and each slab's far face, which DFT holds as they are. r²SCAN+rVV10 in our DFT code (PAW, 480 eV, dipole correction) relaxed up to 6 Å on each side of the interface, and the same atoms of each slab alone, for up to three pairs of endings. The values are those of the pair with the highest work of separation less the cost of its two cuts, which is the potential's less what the bare slabs gain in DFT. Band edges are those of the unstrained bulk crystals in HSE06, plus any spin–orbit shift from r²SCAN in VASP, lined up by the atoms' potentials in each slab's middle, and followed to the interface along any field there.", "check_against_measurements": {"summary": "The valence offsets were compared with published measurements on 103 pairs, whatever face was measured, and the conduction offsets on 40, many of them derived from measured gaps. They were 0.91 and 0.93 eV off (root mean square). Half of the valence offsets were within 0.38 eV, but 19 missed by over 1 eV, and the worst by 3.9 eV. Sorted afterwards, those with a face that is said to be made neutral by a partly filled plane, or with a warning of a field, did no better than predicting no change, and those with a gap of over 6 eV were about 1.2 eV off. The work and the dipole are unchecked. About a fifth of the library was added after this comparison: most of its magnets, ordered alloys and semimetals, every crystal of over 24 atoms, and those with Pr, Nd or a noble gas.", "properties": {"valence offset": {"bar": "missed, with a mean error in a change of 0.92 eV, against a bar of 0.35 and 1.76 for predicting no change", "least_change_taken_as_resolved": "0.95 eV"}, "conduction offset": {"bar": "missed, with a mean error in a change of 0.70 eV, against a bar of 0.35 and 1.42 for predicting no change", "least_change_taken_as_resolved": "0.95 eV"}}}, "known_limit": "Our DFT code often warns that a k-mesh, which is shifted off Γ, lacks the crystal's symmetry. For 107 bulk crystals with that warning, the HSE06 gaps were within 0.1 eV of VASP's. Its effect on the slabs is untested.", "warnings": ["Nothing tests how far the two crystals would react in time, or whether this interface could be grown. Other faces, endings or oxygen contents can give very different values."], "caution": "Some of these results are doubtful; see the notes after them.", "substrate": {"formula": "GaAs", "space_group": "F-43m", "lattice_lengths_A": [5.65, 5.65, 5.65], "face": "(110)", "cells_in_the_ending": 1, "outer_planes_before_relaxing": "GaAs, GaAs at 2.0 Å", "on_the_relaxed_bare_face": "each element's outermost atom lies at a depth of 0.0 Å for As and 0.7 Å for Ga", "hse06_gap_eV": 1.31, "r2scan_rvv10_gap_without_spin_orbit_coupling_eV": 1.02, "spin_orbit_coupling_included": true, "bare_ionisation_energy_eV": 5.17, "bare_electron_affinity_eV": 3.86}, "film": {"formula": "ScVO4", "space_group": "I4_1/amd", "lattice_lengths_A": [6.775, 6.775, 6.118], "face": "(101)", "cells_in_the_ending": 1, "outer_planes_before_relaxing": "Sc, O₃ at 0.4 Å, VO at 1.1 Å, VO at 2.3 Å", "on_the_relaxed_bare_face": "each element's outermost atom lies at a depth of 0.0 Å for O, 0.3 Å for Sc and 0.8 Å for V", "note": "The lattice lengths are the unstrained crystal's, and the bare levels the strained film's.", "hse06_gap_eV": 4.14, "r2scan_rvv10_gap_without_spin_orbit_coupling_eV": 2.99, "spin_orbit_coupling_included": false, "bare_ionisation_energy_eV": 7.84, "bare_electron_affinity_eV": 3.7}, "fit": "3 cells of ScVO₄(101) on 4 of GaAs(110), with [1-1-1] along [001], in 90.3 Å² and 240 atoms; the film is strained by +1.1% and −3.7% in the plane and +1.6% along its normal", "values": {"valence_offset_eV": -3.59, "conduction_offset_eV": -0.75, "work_of_separation_J_per_m2": 0.42, "shortest_distance_across_A": 2.05, "interface_dipole_eV": -0.91, "alignment": "staggered (type II), with the lower conduction edge in ScVO₄ and the higher valence edge in GaAs"}, "standard_errors": {"valence_offset_eV": 0.2, "conduction_offset_eV": 0.2, "interface_dipole_eV": 0.2}, "definitions": {"valence_offset_eV": "The film's valence edge less the substrate's.", "conduction_offset_eV": "The film's conduction edge less the substrate's.", "work_of_separation_J_per_m2": "The energy to part the interface into two relaxed slabs, with the film still strained.", "shortest_distance_across_A": "The shortest distance between an atom of the substrate and one of the film.", "interface_dipole_eV": "How far joining raises the film's levels against the substrate's, from where a common vacuum level puts them.", "standard_errors": "Rough allowances for tied endings, a field in a slab, charge in r²SCAN's bands or a semimetal's gap on the k-mesh. They aren't statistical, and leave out the method's own error."}, "search": ["the learned potential PET-MAD, with D3's dispersion, relaxed 32 placings, and has a work of separation of 0.48 J/m² for this one", "GaAs ends, before relaxing and in one cell of its face, in GaAs, GaAs at 2.0 Å", "ScVO₄ ends, before relaxing and in one cell of its face, in Sc, O₃ at 0.4 Å, VO at 1.1 Å, VO at 2.3 Å"], "other_endings": [], "bonding": "shortest distance across 2.05 Å (O–Ga, the film's atom first); contacts within 1.17 times their covalent radii and 0.7 Å of both atoms' shortest: O–Ga 3.3 per nm² at 2.05–2.12 Å, Sc–As 3.3 per nm² at 2.71–3.31 Å", "structure": {"cell_A": [[0.0, 5.65, 0.0], [-15.98, 0.0, 0.0], [0.0, 0.0, 56.0]], "symbols": "Ga As Ga As Ga As Ga As Ga As Ga As Ga As Ga As Ga As Ga As Ga As Ga As Ga As Ga As Ga As Ga As Ga As Ga As Ga As Ga As Ga As Ga As Ga As Ga As Ga As Ga As Ga As Ga As Ga As Ga As Ga As Ga As Ga As Ga As Ga As Ga As Ga As Ga As Ga As Ga As Ga As Ga As Ga As Ga As Ga As Ga As Ga As Ga As Sc O O O O V V O O O O Sc Sc O O O O V V O O O O Sc Sc O O O O V V O O O O Sc Sc O O O O V V O O O O Sc Sc O O O O V V O O O O Sc Sc O O O O V V O O O O Sc Sc O O O O V V O O O O Sc Sc O O O O V V O O O O Sc Sc O O O O V V O O O O Sc Sc O O O O V V O O O O Sc Sc O O O O V V O O O O Sc Sc O O O O V V O O O O Sc", "substrate_atoms": 96, "positions_from_the_learned_potential_A": [[-9.99, 2.42, 7.83], [-11.99, 1.23, 7.16], [-11.99, 0.01, 9.32], [-9.99, 4.25, 9.42], [-9.99, 2.81, 11.41], [-11.99, 1.39, 11.38], [-11.98, 0.0, 13.39], [-9.99, 4.24, 13.39], [-9.99, 2.82, 15.39], [-11.98, 1.41, 15.39], [-11.98, 0.0, 17.39], [-9.99, 4.24, 17.39], [-9.99, 2.82, 19.39], [-11.98, 1.41, 19.39], [-11.98, 0.0, 21.38], [-9.99, 4.24, 21.38], [-9.99, 2.82, 23.38], [-11.98, 1.41, 23.38], [-11.95, 5.62, 25.36], [-9.96, 4.23, 25.37], [-10.02, 2.91, 27.43], [-11.97, 1.45, 27.27], [-12.1, 5.6, 29.16], [-10.15, 4.18, 29.49], [-6.0, 2.42, 7.83], [-8.0, 1.23, 7.16], [-7.99, 0.01, 9.32], [-6.0, 4.25, 9.42], [-5.99, 2.81, 11.41], [-7.99, 1.39, 11.38], [-7.99, 0.0, 13.39], [-5.99, 4.24, 13.39], [-5.99, 2.82, 15.39], [-7.99, 1.41, 15.39], [-7.99, 0.0, 17.39], [-5.99, 4.24, 17.39], [-5.99, 2.82, 19.39], [-7.99, 1.41, 19.39], [-7.99, 0.0, 21.38], [-5.99, 4.24, 21.38], [-5.99, 2.82, 23.38], [-7.99, 1.41, 23.38], [-8.0, 0.04, 25.45], [-6.01, 4.23, 25.39], [-6.06, 2.78, 27.4], [-8.07, 1.41, 27.52], [-8.07, 5.47, 29.48], [-5.99, 4.15, 29.38], [-2.0, 2.42, 7.83], [-4.0, 1.23, 7.16], [-4.0, 0.01, 9.32], [-2.0, 4.25, 9.42], [-2.0, 2.81, 11.41], [-4.0, 1.39, 11.38], [-3.99, 0.0, 13.39], [-2.0, 4.24, 13.39], [-2.0, 2.82, 15.39], [-3.99, 1.41, 15.39], [-3.99, 0.0, 17.39], [-2.0, 4.24, 17.39], [-2.0, 2.82, 19.39], [-3.99, 1.41, 19.39], [-3.99, 0.0, 21.38], [-2.0, 4.24, 21.38], [-2.0, 2.82, 23.38], [-3.99, 1.41, 23.38], [-3.98, 5.64, 25.39], [-1.99, 4.21, 25.4], [-1.91, 2.86, 27.5], [-3.97, 1.48, 27.34], [-3.93, 5.33, 28.93], [-1.95, 4.15, 29.6], [-13.99, 2.42, 7.83], [-0.01, 1.23, 7.16], [-0.0, 0.01, 9.32], [-13.98, 4.25, 9.42], [-13.98, 2.81, 11.41], [-0.0, 1.39, 11.38], [-15.98, 0.0, 13.39], [-13.98, 4.24, 13.39], [-13.98, 2.82, 15.39], [0.0, 1.41, 15.39], [0.0, 0.0, 17.39], [-13.98, 4.24, 17.39], [-13.98, 2.82, 19.39], [-15.98, 1.41, 19.39], [-15.98, 0.0, 21.38], [-13.98, 4.24, 21.38], [-13.98, 2.82, 23.38], [0.0, 1.41, 23.38], [-0.03, 0.03, 25.41], [-14.0, 4.28, 25.28], [-13.96, 2.82, 27.2], [-15.92, 1.38, 27.44], [-15.77, 5.3, 29.28], [-13.85, 3.89, 29.28], [-10.63, 4.11, 48.5], [-9.24, 2.73, 48.84], [-7.06, 1.2, 48.84], [-6.58, 4.19, 48.22], [-9.5, 0.05, 48.24], [-8.53, 1.43, 48.03], [-6.5, 4.31, 46.59], [-10.81, 3.85, 46.49], [-8.43, 1.57, 46.29], [-11.24, 1.01, 45.82], [-8.02, 4.39, 45.83], [-9.79, 5.3, 45.35], [-7.73, 2.56, 44.51], [-11.59, 4.96, 44.0], [-9.5, 3.48, 44.0], [-9.06, 0.69, 43.75], [-6.65, 4.1, 43.28], [-10.99, 3.59, 43.17], [-8.9, 0.91, 42.07], [-7.91, 2.28, 41.96], [-10.84, 3.81, 41.49], [-8.32, 5.2, 41.21], [-10.38, 1.0, 41.22], [-6.88, 3.77, 40.83], [-10.08, 4.88, 39.8], [-8.64, 3.45, 39.41], [-6.58, 2.01, 39.4], [-11.45, 2.96, 39.14], [-9.05, 0.72, 38.67], [-8.06, 2.09, 38.56], [-11.29, 3.18, 37.46], [-10.31, 4.55, 37.35], [-7.97, 2.24, 36.83], [-10.73, 1.82, 36.53], [-7.47, 5.15, 36.63], [-9.29, 0.37, 36.14], [-7.19, 3.41, 35.32], [-11.24, 5.59, 34.85], [-9.07, 4.12, 34.85], [-8.62, 1.13, 34.17], [-11.51, 2.82, 33.85], [-10.56, 4.27, 34.0], [-8.44, 1.5, 32.52], [-7.53, 2.94, 32.49], [-10.36, 4.58, 32.4], [-7.75, 0.27, 31.37], [-9.92, 1.79, 31.81], [-11.57, 2.9, 31.67], [-5.3, 0.34, 48.5], [-3.91, 4.62, 48.84], [-1.74, 3.08, 48.84], [-1.25, 0.42, 48.22], [-4.17, 1.94, 48.24], [-3.2, 3.32, 48.03], [-1.17, 0.54, 46.59], [-5.49, 0.08, 46.49], [-3.1, 3.45, 46.29], [-5.91, 2.89, 45.82], [-2.7, 0.62, 45.83], [-4.46, 1.54, 45.35], [-2.4, 4.44, 44.51], [-6.27, 1.2, 44.0], [-4.18, 5.37, 44.0], [-3.73, 2.58, 43.75], [-1.33, 0.34, 43.28], [-5.67, 5.48, 43.17], [-3.57, 2.79, 42.07], [-2.59, 4.17, 41.96], [-5.51, 0.04, 41.49], [-2.99, 1.44, 41.21], [-5.05, 2.89, 41.22], [-1.55, 0.0, 40.83], [-4.76, 1.12, 39.8], [-3.32, 5.33, 39.41], [-1.25, 3.89, 39.4], [-6.12, 4.84, 39.14], [-3.72, 2.6, 38.67], [-2.73, 3.98, 38.56], [-5.97, 5.06, 37.46], [-4.98, 0.78, 37.35], [-2.6, 4.19, 36.87], [-5.39, 3.68, 36.64], [-2.12, 1.39, 36.63], [-3.94, 2.28, 36.23], [-1.88, 5.24, 35.21], [-5.8, 1.99, 34.82], [-3.67, 0.51, 34.78], [-3.19, 3.29, 34.52], [-6.24, 4.85, 34.13], [-5.21, 0.61, 34.02], [-3.01, 3.48, 32.84], [-1.96, 4.88, 32.85], [-5.2, 0.74, 32.38], [-2.43, 2.08, 32.07], [-4.49, 3.78, 32.14], [-6.34, 4.51, 32.07], [-15.95, 2.23, 48.5], [-14.57, 0.85, 48.84], [-12.39, 4.96, 48.84], [-11.91, 2.31, 48.22], [-14.83, 3.82, 48.24], [-13.85, 5.2, 48.03], [-11.82, 2.42, 46.59], [-0.16, 1.97, 46.49], [-13.76, 5.33, 46.29], [-0.59, 4.78, 45.82], [-13.35, 2.5, 45.83], [-15.11, 3.42, 45.35], [-13.05, 0.68, 44.51], [-0.94, 3.08, 44.0], [-14.83, 1.6, 44.0], [-14.38, 4.46, 43.75], [-11.98, 2.22, 43.28], [-0.34, 1.71, 43.17], [-14.23, 4.68, 42.07], [-13.24, 0.4, 41.96], [-0.19, 1.93, 41.49], [-13.64, 3.32, 41.21], [-15.71, 4.77, 41.22], [-12.2, 1.89, 40.83], [-15.41, 3.0, 39.8], [-13.97, 1.56, 39.41], [-11.91, 0.12, 39.4], [-0.8, 1.08, 39.14], [-14.37, 4.49, 38.67], [-13.38, 0.21, 38.56], [-0.64, 1.29, 37.46], [-15.63, 2.67, 37.35], [-13.33, 0.4, 36.83], [-0.05, 5.57, 36.67], [-12.77, 3.34, 36.69], [-14.64, 4.14, 36.41], [-12.47, 1.57, 35.23], [-0.39, 3.86, 34.89], [-14.12, 2.78, 34.84], [-13.56, 0.78, 33.41], [-0.56, 1.06, 34.24], [-15.64, 2.56, 34.07], [-13.62, 0.17, 31.87], [-12.48, 1.06, 30.85], [-15.7, 2.7, 32.44], [-13.11, 4.25, 32.01], [-15.29, 0.28, 31.13], [-0.95, 0.84, 32.23]], "relaxed_positions_A": [[-9.99, 2.42, 7.83], [-11.99, 1.23, 7.16], [-11.99, 0.01, 9.32], [-9.99, 4.25, 9.42], [-9.99, 2.81, 11.41], [-11.99, 1.39, 11.38], [-11.98, 0.0, 13.39], [-9.99, 4.24, 13.39], [-9.99, 2.82, 15.39], [-11.98, 1.41, 15.39], [-11.98, 0.0, 17.39], [-9.99, 4.24, 17.39], [-9.99, 2.82, 19.39], [-11.98, 1.41, 19.39], [-11.98, 0.0, 21.38], [-9.99, 4.24, 21.38], [-9.99, 2.82, 23.38], [-11.98, 1.41, 23.38], [-11.95, 5.62, 25.34], [-9.95, 4.23, 25.37], [-10.02, 2.91, 27.43], [-11.96, 1.44, 27.26], [-12.1, 5.59, 29.14], [-10.13, 4.2, 29.5], [-6.0, 2.42, 7.83], [-8.0, 1.23, 7.16], [-7.99, 0.01, 9.32], [-6.0, 4.25, 9.42], [-5.99, 2.81, 11.41], [-7.99, 1.39, 11.38], [-7.99, 0.0, 13.39], [-5.99, 4.24, 13.39], [-5.99, 2.82, 15.39], [-7.99, 1.41, 15.39], [-7.99, 0.0, 17.39], [-5.99, 4.24, 17.39], [-5.99, 2.82, 19.39], [-7.99, 1.41, 19.39], [-7.99, 0.0, 21.38], [-5.99, 4.24, 21.38], [-5.99, 2.82, 23.38], [-7.99, 1.41, 23.38], [-8.0, 0.03, 25.43], [-6.0, 4.24, 25.4], [-6.05, 2.78, 27.37], [-8.06, 1.41, 27.52], [-8.04, 5.48, 29.45], [-5.98, 4.14, 29.38], [-2.0, 2.42, 7.83], [-4.0, 1.23, 7.16], [-4.0, 0.01, 9.32], [-2.0, 4.25, 9.42], [-2.0, 2.81, 11.41], [-4.0, 1.39, 11.38], [-3.99, 0.0, 13.39], [-2.0, 4.24, 13.39], [-2.0, 2.82, 15.39], [-3.99, 1.41, 15.39], [-3.99, 0.0, 17.39], [-2.0, 4.24, 17.39], [-2.0, 2.82, 19.39], [-3.99, 1.41, 19.39], [-3.99, 0.0, 21.38], [-2.0, 4.24, 21.38], [-2.0, 2.82, 23.38], [-3.99, 1.41, 23.38], [-3.97, 5.64, 25.39], [-1.98, 4.21, 25.41], [-1.91, 2.88, 27.5], [-3.96, 1.49, 27.36], [-3.92, 5.36, 28.97], [-1.95, 4.15, 29.64], [-13.99, 2.42, 7.83], [-0.01, 1.23, 7.16], [-0.0, 0.01, 9.32], [-13.98, 4.25, 9.42], [-13.98, 2.81, 11.41], [-0.0, 1.39, 11.38], [-15.98, 0.0, 13.39], [-13.98, 4.24, 13.39], [-13.98, 2.82, 15.39], [0.0, 1.41, 15.39], [0.0, 0.0, 17.39], [-13.98, 4.24, 17.39], [-13.98, 2.82, 19.39], [-15.98, 1.41, 19.39], [-15.98, 0.0, 21.38], [-13.98, 4.24, 21.38], [-13.98, 2.82, 23.38], [0.0, 1.41, 23.38], [-0.03, 0.03, 25.4], [-14.0, 4.28, 25.3], [-13.95, 2.8, 27.2], [-15.93, 1.37, 27.46], [-15.76, 5.28, 29.26], [-13.82, 3.88, 29.3], [-10.64, 4.09, 48.46], [-9.26, 2.72, 48.8], [-7.08, 1.18, 48.79], [-6.6, 4.17, 48.17], [-9.52, 0.04, 48.2], [-8.54, 1.42, 47.99], [-6.51, 4.29, 46.55], [-10.83, 3.84, 46.44], [-8.45, 1.55, 46.25], [-11.26, 1.0, 45.78], [-8.04, 4.37, 45.78], [-9.8, 5.29, 45.31], [-7.75, 2.55, 44.47], [-11.61, 4.95, 43.95], [-9.52, 3.47, 43.95], [-9.07, 0.68, 43.71], [-6.67, 4.09, 43.23], [-11.01, 3.58, 43.13], [-8.92, 0.89, 42.03], [-7.93, 2.27, 41.92], [-10.86, 3.8, 41.45], [-8.33, 5.19, 41.17], [-10.4, 0.99, 41.18], [-6.89, 3.76, 40.78], [-10.1, 4.87, 39.76], [-8.66, 3.43, 39.37], [-6.6, 1.99, 39.36], [-11.47, 2.95, 39.1], [-9.06, 0.71, 38.62], [-8.08, 2.08, 38.51], [-11.31, 3.16, 37.42], [-10.32, 4.53, 37.31], [-7.97, 2.25, 36.81], [-10.74, 1.81, 36.51], [-7.49, 5.15, 36.6], [-9.32, 0.34, 36.07], [-7.23, 3.39, 35.22], [-11.26, 5.59, 34.81], [-9.09, 4.13, 34.82], [-8.63, 1.13, 34.2], [-11.51, 2.81, 33.82], [-10.58, 4.27, 33.95], [-8.45, 1.52, 32.54], [-7.51, 2.96, 32.62], [-10.36, 4.61, 32.36], [-7.76, 0.31, 31.42], [-9.9, 1.86, 31.84], [-11.6, 2.92, 31.58], [-5.32, 0.33, 48.46], [-3.93, 4.6, 48.8], [-1.75, 3.06, 48.79], [-1.27, 0.41, 48.17], [-4.19, 1.92, 48.2], [-3.22, 3.3, 47.99], [-1.19, 0.53, 46.55], [-5.5, 0.07, 46.44], [-3.12, 3.44, 46.25], [-5.93, 2.88, 45.78], [-2.71, 0.6, 45.78], [-4.48, 1.52, 45.31], [-2.42, 4.43, 44.47], [-6.28, 1.18, 43.95], [-4.19, 5.35, 43.95], [-3.75, 2.56, 43.71], [-1.34, 0.32, 43.23], [-5.68, 5.46, 43.13], [-3.59, 2.78, 42.03], [-2.6, 4.15, 41.92], [-5.53, 0.03, 41.45], [-3.01, 1.42, 41.17], [-5.07, 2.87, 41.18], [-1.57, -0.01, 40.78], [-4.77, 1.1, 39.76], [-3.34, 5.31, 39.37], [-1.27, 3.87, 39.36], [-6.14, 4.83, 39.1], [-3.74, 2.59, 38.62], [-2.75, 3.96, 38.51], [-5.98, 5.04, 37.42], [-5.0, 0.77, 37.31], [-2.61, 4.2, 36.85], [-5.39, 3.68, 36.62], [-2.13, 1.41, 36.61], [-3.96, 2.26, 36.17], [-1.88, 5.21, 35.14], [-5.8, 1.98, 34.8], [-3.66, 0.51, 34.76], [-3.2, 3.3, 34.51], [-6.23, 4.86, 34.13], [-5.2, 0.6, 33.99], [-3.01, 3.47, 32.82], [-1.95, 4.88, 32.89], [-5.2, 0.75, 32.35], [-2.48, 2.03, 32.09], [-4.49, 3.8, 32.16], [-6.36, 4.52, 32.03], [-15.97, 2.21, 48.46], [-14.58, 0.83, 48.8], [-12.41, 4.95, 48.79], [-11.92, 2.29, 48.17], [-14.84, 3.8, 48.2], [-13.87, 5.18, 47.99], [-11.84, 2.41, 46.55], [-0.18, 1.95, 46.44], [-13.77, 5.32, 46.25], [-0.61, 4.76, 45.78], [-13.37, 2.49, 45.78], [-15.13, 3.41, 45.31], [-13.07, 0.66, 44.47], [-0.96, 3.06, 43.95], [-14.85, 1.58, 43.95], [-14.4, 4.45, 43.71], [-12.0, 2.21, 43.23], [-0.36, 1.7, 43.13], [-14.24, 4.66, 42.03], [-13.26, 0.38, 41.92], [-0.2, 1.91, 41.45], [-13.66, 3.31, 41.17], [-15.72, 4.75, 41.18], [-12.22, 1.87, 40.78], [-15.43, 2.98, 39.76], [-13.99, 1.55, 39.37], [-11.92, 0.11, 39.36], [-0.81, 1.06, 39.1], [-14.39, 4.47, 38.62], [-13.4, 0.2, 38.51], [-0.66, 1.28, 37.42], [-15.65, 2.65, 37.31], [-13.35, 0.4, 36.8], [-0.08, 5.55, 36.62], [-12.8, 3.33, 36.68], [-14.67, 4.12, 36.34], [-12.49, 1.57, 35.17], [-0.41, 3.78, 34.87], [-14.11, 2.82, 34.8], [-13.65, 0.8, 33.45], [-0.55, 1.02, 34.19], [-15.63, 2.52, 34.02], [-13.62, 0.17, 31.91], [-12.47, 1.06, 30.9], [-15.74, 2.7, 32.4], [-13.1, 4.25, 32.11], [-15.26, 0.26, 31.16], [-0.96, 0.82, 32.16]], "largest_force_eV_per_A": 0.026}, "notes_on_the_results": {"warnings": ["In r²SCAN's narrower gaps the two crystals' bands overlap, so charge that passes between them may make the offsets too small.", "The joined cell has rearranged, moving an atom of O in ScVO₄ by 1.8 Å, and another search could end elsewhere."]}, "run_times": ["structure search with the learned potential PET-MAD and D3 (240 atoms): 728 s on 16 vCPUs (AMD EPYC).", "r²SCAN+rVV10 potentials and edges of a bulk crystal in our DFT code, 2 runs (2 to 12 atoms): 7 to 9 s each on 16 vCPUs (AMD EPYC, Intel Xeon).", "HSE06 band edges of a bulk crystal in our DFT code, 2 runs (2 to 12 atoms): 10 to 11 s each on 16 vCPUs (AMD EPYC, Intel Xeon).", "r²SCAN+rVV10 relaxation of a slab in our DFT code, 3 runs (96 to 240 atoms): 171 to 1,683 s each on 16 vCPUs (AMD EPYC, Intel Xeon).", "r²SCAN+rVV10 single point of a slab in our DFT code, 3 runs (96 to 240 atoms): 84 to 567 s each on 16 vCPUs (AMD EPYC, Intel Xeon)."]}